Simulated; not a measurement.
{"property": "cleavage with guests", "host": "TaN", "host_structure": "WC-type", "plane": "(1 0 -1 0)", "guest": "S on N sites", "coverage": "2.95 per nm², which is 1 in 4 of the plane's own cells", "series": ["The cleavage of WC-type TaN on (1 0 -1 0), with guests on N sites, 1 in 4 cells", "The cleavage of WC-type TaN on (1 0 -1 0), with S on N sites"], "definition": "The guests lie in an ordered sheet at the cut. The work of separation is the energy to part the crystal at a cut, per unit area, and so is the sum of the two new faces' energies. The rigid one moves the two sides apart with no atom relaxed, and the traction is its slope with the opening. The relaxed work's change for each guest is the guest's energy on the new face less that in the crystal, which is the segregation energy in Rice and Wang's theory of embrittlement. A negative one weakens the crystal. The number of guests is fixed, as in a fast fracture, and every cell is neutral. The relaxed work takes them from their lowest form in the crystal to their lowest on a face, and the rigid one parts the crystal as it has relaxed around them. The rigid values are those of one cut. The cut one layer further along, or one that leaves the guests on the other half, can be weaker. Other defects of the same atoms in the crystal, such as an interstitial guest beside a vacancy, weren't searched, and may be lower. The z axis is the plane's normal, so a slab's upper face is (1 0 -1 0).", "method": "r²SCAN in VASP 6.6.1 (a patched build), on 40 sites that are 12.7 Å thick, in a cell of 5.87 × 6.47 Å at 63°, with about 12.5 Å of vacuum once they're apart. The learned potential PET-MAD ranked the plane's cuts, of which r²SCAN's lowest was taken, and searched the clean faces for a reconstruction in this cell. It then relaxed the guest from the faces' outermost N sites, and from each sort of N site in the crystal, in 35 relaxations. r²SCAN relaxed the lowest forms, and every value and structure here is DFT's. In the crystal the plane's lattice and the cell's lean were held, and its height relaxed on the coarser mesh, so the traction at no opening isn't quite zero. The guest was given no moment of its own in its relaxations. In the guest's relaxations, the host's own atoms were given moments only on a face whose clean form has some. Proposed forms in which a layer peels off were left out, since in a metastable crystal they begin another phase. So were clean faces on which the search's heat or hard shakes had put an atom on another element's site, or sunk one metal below another, which takes diffusion. The slab's middle, with 8 of its atoms, was held as in the crystal. The rest was relaxed on 16 k-points, and the energy is on 48 k-points, with Methfessel–Paxton smearing of 0.2 eV and, where its faces differ, a dipole correction. A relaxation had that only if the slab has a gap and its two vacuum levels differ by over 1 eV. The closed cell has the same points in the plane, and its cut was opened by lengthening its third vector, with fewer points along that as it opens, which can move the curve's tail by up to 3% of the work. All values are from plane waves to 600 eV and the PAW datasets Ta_sv_GW, N_GW_new and S_h. Stresses were corrected for the basis's Pulay stress. Moments, parallel on each face, were tried on any d elements among the atoms that lose bonds, and then also on any C or N that loses about three or more. A magnetic state is given if it's over 4 meV lower, so where moments are just setting in, a traction can be too high by a few per cent of the peak. PBEsol, RPBE and r²SCAN+rVV10 repeated the key energies, and the traction at r²SCAN's peak, as single points on its structures, strained to their own lattices, but for r²SCAN+rVV10, which is on r²SCAN's. The other functionals had the starting moments of r²SCAN's magnetic states, and tried no others. Bader's charges are from critic2. Neighbours are listed out to 2.72 Å, or to 1.22 times the nearest one's distance if that is more, and gaps are those on the k-mesh. There is no spin–orbit coupling, zero-point motion or temperature.", "known_errors": "Values of this sort haven't been checked against measurements. In a few tests, a finer k-mesh, a thicker slab or single points in a second code, our DFT code, moved a guest's change in the relaxed work by about 0.01 eV, or under 1% of its cell's work. A harder search of 9 random cases moved none by over 0.01 eV. Those forms are included, but a face, or a guest on a site, may have a lower one too. The changes in the rigid work and the traction depend far more on the guest's form, and on how it lies to the cut: with N in AlN, two equally low forms give the first as 0.0 and −1.0 eV. ", "doubts": ["Some of these results are doubtful; see the notes after them."], "change_in_the_relaxed_work_eV_per_guest": {"r2SCAN": -3.63, "PBEsol": -3.27, "RPBE": -3.29, "r2SCAN+rVV10": -3.64}, "agreement_on_that_change": "The methods agree on the sign. They span 0.37 eV, or 11% of their mean size.", "change_in_the_relaxed_work_percent": {"r2SCAN": -41.2, "PBEsol": -37.2, "RPBE": -52.4, "r2SCAN+rVV10": -34.9}, "change_in_the_rigid_work_eV_per_guest": {"r2SCAN": null, "PBEsol": -2.44, "RPBE": -2.5, "r2SCAN+rVV10": null}, "change_in_the_peak_traction_percent": {"r2SCAN": -8.4, "PBEsol": -7.2, "RPBE": -8.3, "r2SCAN+rVV10": -8.3}, "agreement_on_the_traction's_change": "The methods agree on the sign. They span 1.2 percentage points, or 15% of their mean size.", "relaxed_work_of_separation_J_per_m2": {"with_guests": {"r2SCAN": 2.45, "PBEsol": 2.64, "RPBE": 1.388, "r2SCAN+rVV10": 3.21}, "clean": {"r2SCAN": 4.17, "PBEsol": 4.2, "RPBE": 2.92, "r2SCAN+rVV10": 4.94}}, "peak_traction_GPa": {"with_guests": {"r2SCAN": 57.6, "PBEsol": 58.4, "RPBE": 50.8, "r2SCAN+rVV10": 59.6}, "clean": {"r2SCAN": 62.9, "PBEsol": 63.0, "RPBE": 55.3, "r2SCAN+rVV10": 65.0}}, "cut": {"bonds_broken_in_the_cell": "8 Ta–N of 2.23 Å", "outermost_atoms": "4 N on the upper face and 4 Ta on the lower", "gap_between_its_atomic_planes_ang": 1.7}, "perfect_crystal_r2SCAN": {"space_group": "P-6m2 (187)", "conventional_cell_to_which_the_indices_refer": {"a_ang": 2.936, "c_ang": 2.885, "gamma": 120.0}, "atoms": [{"element": "Ta", "neighbours_ang": "6 N at 2.226", "bader_charge_e": 1.64}, {"element": "N", "neighbours_ang": "6 Ta at 2.226", "bader_charge_e": -1.64}]}, "guest_in_the_crystal_r2SCAN": {"distance_from_the_cut's_middle_ang": 0.87, "neighbours_ang": "6 Ta at 2.328", "bader_charge_e": -1.3, "expansion_along_the_normal_ang": 0.14, "starts_on_the_coarser_mesh": [{"start": "one of the search's", "ended": "as the one given"}], "structure": {"cell_ang": [[0.0, -5.872, 0.0], [5.769, -2.936, 0.0], [0.0, -1.468, 12.853]], "atoms_ang": ["Ta -0.011 -1.468 0.862", "N -1.442 0.000 1.753", "Ta -0.001 -2.931 3.455", "N -1.442 -1.468 4.300", "Ta 0.000 -4.406 5.996", "N -1.442 -2.936 6.842", "Ta -0.004 -5.872 8.548", "N -1.442 -4.389 9.393", "Ta 0.042 -7.400 11.083", "Ta 2.838 -1.468 0.960", "N 1.442 0.000 1.746", "Ta 2.886 -2.941 3.455", "N 1.442 -1.468 4.300", "Ta 2.884 -4.402 5.997", "N 1.446 -2.936 6.846", "Ta 2.886 -5.872 8.528", "N 1.442 -4.404 9.382", "Ta 2.843 -7.280 11.083", "N 1.449 -5.872 12.002", "Ta 5.816 -1.468 0.960", "N 4.327 0.000 1.753", "Ta 5.768 -2.941 3.455", "N 4.327 -1.468 4.302", "Ta 5.770 -4.402 5.997", "N 4.327 -2.935 6.850", "Ta 5.767 -5.872 8.528", "N 4.327 -4.418 9.393", "Ta 5.811 -7.280 11.083", "N 4.327 -5.872 11.961", "Ta 8.665 -1.468 0.862", "N 7.212 0.000 1.746", "Ta 8.655 -2.931 3.455", "N 7.212 -1.468 4.300", "Ta 8.654 -4.406 5.996", "N 7.208 -2.936 6.846", "Ta 8.658 -5.872 8.548", "N 7.211 -4.404 9.382", "Ta 8.612 -7.400 11.083", "N 7.205 -5.872 12.002", "S -1.442 -5.872 12.016"]}}, "guest_on_a_face_r2SCAN": {"face": "upper", "height_over_the_host's_outermost_atom_ang": 0.77, "neighbours_ang": "4 Ta at 2.528, 2 N at 3.014, 2 N at 3.036", "bader_charge_e": -1.03, "work_function_eV": {"upper_face": 4.68, "lower_face": 3.84}, "starts_on_the_coarser_mesh": [{"start": "one of the search's", "energy_eV": 0.77, "face": "lower", "height_over_the_host's_outermost_atom_ang": 1.11, "neighbours_ang": "4 Ta at 2.577, 4 N at 3.136"}, {"start": "one of the search's", "ended": "as the one given"}], "structure": {"cell_ang": [[0.0, -5.872, 0.0], [5.769, -2.936, 0.0], [0.0, 0.0, 23.5]], "atoms_ang": ["Ta 1.444 -1.469 6.431", "N 0.002 -0.001 5.949", "Ta 0.001 -2.937 8.780", "N -1.441 -1.469 9.653", "Ta 0.002 -4.405 11.335", "N -1.441 -2.937 12.183", "Ta -0.001 -5.873 13.893", "N -1.441 -4.417 14.751", "Ta 0.035 -7.395 16.453", "Ta 4.328 -1.469 6.432", "N 2.886 -0.001 5.948", "Ta 2.886 -2.937 8.779", "N 1.444 -1.469 9.653", "Ta 2.886 -4.405 11.335", "N 1.444 -2.937 12.183", "Ta 2.889 -5.873 13.881", "N 1.444 -4.405 14.709", "Ta 2.853 -7.286 16.453", "N 1.470 -5.873 17.047", "Ta 7.213 -1.469 6.431", "N 5.771 -0.001 5.948", "Ta 5.771 -2.937 8.779", "N 4.328 -1.469 9.653", "Ta 5.771 -4.405 11.335", "N 4.328 -2.937 12.183", "Ta 5.768 -5.873 13.881", "N 4.328 -4.393 14.751", "Ta 5.804 -7.286 16.453", "N 4.328 -5.873 17.057", "Ta 10.098 -1.469 6.432", "N 8.655 -0.001 5.949", "Ta 8.655 -2.937 8.780", "N 7.213 -1.469 9.653", "Ta 8.655 -4.405 11.335", "N 7.213 -2.937 12.183", "Ta 8.658 -5.873 13.893", "N 7.213 -4.405 14.709", "Ta 8.622 -7.395 16.453", "N 7.187 -5.873 17.047", "S -1.441 -5.873 17.829"]}}, "clean_slab_r2SCAN": {"work_function_eV": {"upper_face": 5.45, "lower_face": 3.86}, "largest_move_from_the_crystal's_sites_ang": 1.84}, "rigid_opening_with_guests_r2SCAN": {"columns": ["opening_ang", "energy_J_per_m2", "traction_GPa", "largest_moment_muB"], "rows": ["0 | 0.0 | -0.04 | –", "0.25 | 0.644 | 44.5 | –", "0.45 | 1.679 | 56.4 | –", "0.55 | 2.25 | 57.6 | –", "0.65 | 2.822 | 56.4 | –", "0.9 | 4.1 | 43.1 | –", "1.4 | 5.224 | 9.12 | 0.68", "2.2 | 5.444 | 0.92 | 0.41", "apart | 5.617 | – | 0.14"]}, "rigid_opening_clean_r2SCAN": {"columns": ["opening_ang", "energy_J_per_m2", "traction_GPa", "largest_moment_muB"], "rows": ["0 | 0.0 | 0.01 | –", "0.25 | 0.727 | 50.0 | –", "0.45 | 1.879 | 62.3 | –", "0.51 | 2.256 | 62.9 | –", "0.65 | 3.128 | 60.9 | –", "0.9 | 4.535 | 50.7 | –", "1.4 | 6.119 | 12.6 | 0.72", "2.2 | 6.695 | 3.99 | 0.78", "apart | 6.938 | – | 0.2"]}, "notes_on_the_results": {"doubts": ["From either of two starts, a single point for PBEsol's value kept under half the moments of the state that it repeats, so it may be another magnetic state's.", "From either of two starts, a single point for RPBE's value kept under half the moments of the state that it repeats, so it may be another magnetic state's.", "r²SCAN gave the host's atoms at the faces moments of up to 0.2 μB, though the crystal isn't a magnet. It tends to overstate metals' magnetism.", "Even in the plane's own cell, the clean faces are a reconstruction that the search found, and which may need heat to form. Relaxed as they were cut, their work without spin is 1.98 J/m², or 48%, higher.", "In r²SCAN, with or without rVV10, the rigid cut's Ta face has several magnetic orders, and the cuts with and without the guest needn't be in the same one, so those two changes in the rigid work aren't given."]}, "run_times": ["r²SCAN relaxation of the crystal, in VASP (2 atoms): 229 s on 16 vCPUs (AMD EPYC).", "a search of cuts and their faces on the learned potential PET-MAD (10 atoms): 109 s on 16 vCPUs (AMD EPYC).", "r²SCAN relaxation of a slab, in VASP, 2 runs (10 atoms): 263 to 290 s each on 16 vCPUs (AMD EPYC).", "r²SCAN trial of moments, in VASP (10 atoms): 219 s on 16 vCPUs (AMD EPYC).", "r²SCAN relaxation of a slab, from a shake, in VASP (10 atoms): 478 s on 16 vCPUs (AMD EPYC).", "a search of faces in a wider cell on the learned potential PET-MAD (40 atoms): 562 s on 16 vCPUs (AMD EPYC).", "r²SCAN relaxation of a slab, in VASP, 3 runs (40 atoms): 622 to 1,775 s each on 32 vCPUs (AMD EPYC).", "r²SCAN trial of moments, in VASP (40 atoms): 1,871 s on 32 vCPUs (Intel Xeon).", "r²SCAN relaxation of a slab, from a shake, in VASP (40 atoms): 2,639 s on 32 vCPUs (AMD EPYC).", "a search of a guest's sites on the learned potential PET-MAD (40 atoms): 95 s on 16 vCPUs (AMD EPYC).", "r²SCAN single point of the closed cell, in VASP, 3 runs (40 atoms): 424 to 1,027 s each on 32 vCPUs (AMD EPYC).", "r²SCAN single point of a slab, in VASP, 4 runs (40 atoms): 1,380 to 11,994 s each on 32 vCPUs (AMD EPYC).", "r²SCAN single point of a partly opened cut, in VASP, 14 runs (40 atoms): 965 to 22,884 s each on 32 vCPUs (AMD EPYC, Intel Xeon).", "PBEsol relaxation of the crystal, in VASP (2 atoms): 56 s on 16 vCPUs (AMD EPYC).", "PBEsol single point of the closed cell, in VASP, 2 runs (40 atoms): 699 to 784 s each on 32 vCPUs (AMD EPYC).", "PBEsol single point of a slab, in VASP, 6 runs (40 atoms): 795 to 2,892 s each on 32 vCPUs (AMD EPYC, Intel Xeon).", "PBEsol single point of a partly opened cut, in VASP, 2 runs (40 atoms): 984 to 1,301 s each on 32 vCPUs (AMD EPYC).", "RPBE relaxation of the crystal, in VASP (2 atoms): 53 s on 16 vCPUs (AMD EPYC).", "RPBE single point of the closed cell, in VASP, 2 runs (40 atoms): 621 to 761 s each on 32 vCPUs (AMD EPYC, Intel Xeon).", "RPBE single point of a slab, in VASP, 5 runs (40 atoms): 831 to 4,256 s each on 32 vCPUs (AMD EPYC, Intel Xeon).", "RPBE single point of a partly opened cut, in VASP, 2 runs (40 atoms): 906 to 1,423 s each on 32 vCPUs (AMD EPYC, Intel Xeon).", "r²SCAN+rVV10 single point of the closed cell, in VASP, 2 runs (40 atoms): 792 to 1,363 s each on 32 vCPUs (AMD EPYC).", "r²SCAN+rVV10 single point of a slab, in VASP, 5 runs (40 atoms): 1,341 to 13,559 s each on 32 vCPUs (AMD EPYC, Intel Xeon).", "r²SCAN+rVV10 single point of a partly opened cut, in VASP, 2 runs (40 atoms): 1,008 to 1,014 s each on 32 vCPUs (AMD EPYC, Intel Xeon).", "r²SCAN relaxation of the crystal with its guest, in VASP (40 atoms): 1,295 s on 32 vCPUs (Intel Xeon)."]}